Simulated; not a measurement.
{"series": "Thermal ALD on NiAl(100) from Ni(iPr-dad)2", "what_changes": "the co-reactant", "about": "These values are gathered from the members' own records, and the series may have further members that aren't given here. A pair of members is compared in the methods that have both. The methods disagree on it if two put it in opposite orders, each by more than any stated margin, and it's otherwise too close to tell if one is within that margin. Signs are counted likewise. A percentage is null where the mean size is within the margin. Agreement between methods doesn't show that they're right.", "quantities": [{"quantity": "the width of the film's window of self-limited growth up to 400 °C, in K (25 for each temperature in it)", "methods_and_checks": ["Our own mean-field simulations of thermal ALD on one face of the film, every 25 °C from 50 to 650 °C, with rate constants from plane-wave DFT: rev-vdW-DF2's structures and vibrations, and each functional's single points. Doses are 10 Pa of the precursor for 2 s and 100 Pa of each co-reactant for 10 s. optB88-vdW is close kin to rev-vdW-DF2, and RPBE has no dispersion, which can give a molecule a false barrier to landing. The model has only the film's own surface and buries free carbon only where a quantity says so, so it can miss the decomposition that ends a real window. It assumes that by-products never return, so that an uphill cycle can run, that a dose of Si or B limits itself, and that just one layer of a compound film can react in a cycle, and mixes freely. It also assumes that H and a co-reactant's own species don't crowd the precursor's, though in DFT's layers they do. Many windows rest on that, so a note gives rev-vdW-DF2's value with shared crowding where it differs. Each cycle has its own list of steps, whose choice can change a carbon-bearing precursor's growth hundreds of times, and decide whether there is any. A full layer can jam, since a step's products need their whole size in it, which can give a false lack of growth. Growth can be very sensitive to those sizes: making one residue 7% smaller cut one cycle's a hundredfold, and giving fragments that differ only in H their own sizes, in place of one, moved some onsets by over 200 K, in several functionals alike. Growth counts as the film's where it's near its composition, the precursor doesn't go on depositing with its residues, and no one foreign solid stays favoured, with over one atom a nm² of its foreign elements on the face, through all the doses (in unlimited growth, the precursor's) of the last cycle, or of most of the last ones where they swing. One usually is after some dose, so a real film may be impure. Growth doesn't count as self-limited where a longer dose of the precursor, or of a co-reactant with Al or Zn, was found to raise the deposit steeply, to several layers. All four functionals put every checked deposition from a halide, a carbonyl or RuO4 too far uphill, by about half of its enthalpy's mean size, so a lack of growth, or etching, may be false even where they agree. This model missed our pass mark against published processes (70% of each outcome right, and temperatures within 50 K, better than guessing their median and 75% in order). So did an earlier version, whose cases guided its changes. It ran at its own doses, on flat faces, and is fitted to no case, but wasn't built blind to any. Growth counted, self-limited or not, at any temperature that the paper tried, unless one foreign solid stayed favoured. The figures are rev-vdW-DF2's. Its new cases are too few for a pass. Of 6 processes that grew the metal, it grew it in 3, but all of those are just old cases with one more dose. In 6 that grew an oxide or a nitride, it grew no metal, but nothing else either. For 7 precursors, its temperatures of decomposition were a mean 219 K from the published ones (42% of the absolute temperature; +162 K with its sign), or 120 K (23%; +40 K) if their carbon can become graphite, against 85 K for guessing their median. Many of the published ones are only upper bounds, and one is disputed. On the old cases, which are no test of the changes, it grew the metal in 19 of the 24 that did (RPBE in 4, and rev-vdW-DF2 in 2 if every adsorbate crowds every other), and wrongly in 3 of the 11 that didn't. It was off by 78 K (16%; +58 K) in 18 lowest reported temperatures of growth, against 47 K for guessing, and by 267 K (50%; +255 K) in 8 of decomposition, or 126 K (24%; +37 K) with graphite, against 86 K. Temperatures outside 50 to 650 °C count as those ends, and without graphite 9 of the 15 precursors didn't decompose below 650 °C. Most of the processes that grew the metal burn the ligands of Ru, Rh or Ir, and none confirms the model's growth from a chloride, or of a silicide or an aluminide. The model also missed our pass mark on published processes for Co, Cu, Ni, Pt, W and four nitrides, with no silicide or aluminide among them. They were listed beforehand, but the model was then changed after runs on closely related cycles, and a few weren't calculated. In rev-vdW-DF2 it grew the metal in 13 of 15 that did (7 if every adsorbate crowds every other, and 4 in RPBE), though two of those were only a Cu precursor's own decomposition. The count stayed at 13 until more of nitrogen's steps were added, which made it 14, but that came after these results had been seen, so the gain is no test. It grew the metal in just 2 of 12 more that had been set aside as poorer tests. It grew a conducting nitride in 2 of 10 that did, and only from 450 °C. Of 28 that gave an oxide, another nitride or nothing, it wrongly grew the conductor in 11 (4 with that crowding), and nothing in 14. With O₂ or O₃ as the only co-reactant, all 12 processes of Co, Cu, Ni and W really gave oxides, but it gave the metal in 7. It was off by a mean 122 K (23% of the absolute temperature; +89 K with its sign) in 11 lowest reported temperatures of growth, most of all on the nitrides, against 79 K for guessing their median. In 11 temperatures of decomposition, many only bounds and none on Cu or Ni, it was off by 264 K (51%; +264 K), or 135 K (26%; +84 K) with graphite, against 66 K. Those figures count as 650 °C the 2 that didn't grow below that, and the 7 that didn't decompose (1 with graphite)."], "members": [{"member": "Al(C2H5)3", "note": "The precursor's carbon has no sink in the model's main runs, so any that stays shuts the face, and limits the growth by assumption. A lack of deposition by the precursor alone, or a window's upper end, is therefore no sign that it's stable. In the other limit, if its carbon can also become graphite with no barrier, which may be too easy, the precursor alone still stops up to 650 °C in rev-vdW-DF2. Other residues, or fragments that don't reach bare C, can still shut the face, so that is no sign of stability either.", "rev-vdW-DF2": 0.0, "r²SCAN+rVV10": 0.0, "optB88-vdW": 0.0, "RPBE": 0.0}, {"member": "Al(CH3)2Cl and then H2", "note": "The precursor's carbon has no sink in the model's main runs, so any that stays shuts the face, and limits the growth by assumption. A lack of deposition by the precursor alone, or a window's upper end, is therefore no sign that it's stable. In the other limit, if its carbon can also become graphite with no barrier, which may be too easy, the precursor alone still stops up to 650 °C in rev-vdW-DF2. Other residues, or fragments that don't reach bare C, can still shut the face, so that is no sign of stability either. No calculated solid limits how fast AlHCl2 can leave, so that volatility is assumed. Near or below the simulated amounts of C*, DFT's layers rebuild the face or react, so their saturation is unsure, and a real face may go on reacting.", "rev-vdW-DF2": 0.0, "r²SCAN+rVV10": 0.0, "optB88-vdW": 0.0, "RPBE": 0.0}, {"member": "Al(CH3)3", "note": "The precursor's carbon has no sink in the model's main runs, so any that stays shuts the face, and limits the growth by assumption. A lack of deposition by the precursor alone, or a window's upper end, is therefore no sign that it's stable. In the other limit, if its carbon can also become graphite with no barrier, which may be too easy, the precursor alone still stops up to 650 °C in rev-vdW-DF2. Other residues, or fragments that don't reach bare C, can still shut the face, so that is no sign of stability either. In r²SCAN+rVV10 the equations couldn't be integrated at some temperatures up to 400 °C, which count as giving no growth.", "rev-vdW-DF2": 0.0, "r²SCAN+rVV10": 0.0, "optB88-vdW": 0.0, "RPBE": 0.0}, {"member": "Al(CH3)3 and then H2", "note": "The precursor's carbon has no sink in the model's main runs, so any that stays shuts the face, and limits the growth by assumption. A lack of deposition by the precursor alone, or a window's upper end, is therefore no sign that it's stable. In the other limit, if its carbon can also become graphite with no barrier, which may be too easy, the precursor alone still stops up to 650 °C in rev-vdW-DF2. Other residues, or fragments that don't reach bare C, can still shut the face, so that is no sign of stability either.", "rev-vdW-DF2": 0.0, "r²SCAN+rVV10": 0.0, "optB88-vdW": 0.0, "RPBE": 0.0}, {"member": "Al(CH3CH(CH2)CH3)3", "note": "The precursor's carbon has no sink in the model's main runs, so any that stays shuts the face, and limits the growth by assumption. A lack of deposition by the precursor alone, or a window's upper end, is therefore no sign that it's stable. In the other limit, if its carbon can also become graphite with no barrier, which may be too easy, the precursor alone still stops up to 650 °C in rev-vdW-DF2. Other residues, or fragments that don't reach bare C, can still shut the face, so that is no sign of stability either.", "rev-vdW-DF2": 0.0, "r²SCAN+rVV10": 0.0, "optB88-vdW": 0.0, "RPBE": 0.0}, {"member": "Al(N(CH3)2)3 and then H2", "note": "The precursor's carbon has no sink in the model's main runs, so any that stays shuts the face, and limits the growth by assumption. A lack of deposition by the precursor alone, or a window's upper end, is therefore no sign that it's stable. In the other limit, if its carbon can also become graphite with no barrier, which may be too easy, the precursor alone still stops up to 650 °C in rev-vdW-DF2. Other residues, or fragments that don't reach bare C, can still shut the face, so that is no sign of stability either.", "rev-vdW-DF2": 0.0, "r²SCAN+rVV10": 0.0, "optB88-vdW": 0.0, "RPBE": 0.0}, {"member": "AlCl3 and then H2", "note": "The precursor's carbon has no sink in the model's main runs, so any that stays shuts the face, and limits the growth by assumption. A lack of deposition by the precursor alone, or a window's upper end, is therefore no sign that it's stable. In the other limit, if its carbon can also become graphite with no barrier, which may be too easy, the precursor alone still stops up to 650 °C in rev-vdW-DF2. Other residues, or fragments that don't reach bare C, can still shut the face, so that is no sign of stability either.", "rev-vdW-DF2": 0.0, "r²SCAN+rVV10": 0.0, "optB88-vdW": 0.0, "RPBE": 0.0}, {"member": "AlH(CH3)2", "note": "The precursor's carbon has no sink in the model's main runs, so any that stays shuts the face, and limits the growth by assumption. A lack of deposition by the precursor alone, or a window's upper end, is therefore no sign that it's stable. In the other limit, if its carbon can also become graphite with no barrier, which may be too easy, the precursor alone still stops up to 650 °C in rev-vdW-DF2. Other residues, or fragments that don't reach bare C, can still shut the face, so that is no sign of stability either. In rev-vdW-DF2 and optB88-vdW the equations couldn't be integrated at some temperatures up to 400 °C, which count as giving no growth.", "rev-vdW-DF2": 0.0, "r²SCAN+rVV10": 0.0, "optB88-vdW": 0.0, "RPBE": 0.0}, {"member": "AlH3(N(CH3)3)", "note": "The precursor's carbon has no sink in the model's main runs, so any that stays shuts the face, and limits the growth by assumption. A lack of deposition by the precursor alone, or a window's upper end, is therefore no sign that it's stable. In the other limit, if its carbon can also become graphite with no barrier, which may be too easy, the precursor alone still stops up to 650 °C in rev-vdW-DF2. Other residues, or fragments that don't reach bare C, can still shut the face, so that is no sign of stability either.", "rev-vdW-DF2": 0.0, "r²SCAN+rVV10": 0.0, "optB88-vdW": 0.0, "RPBE": 0.0}, {"member": "AlI3 and then H2", "note": "The precursor's carbon has no sink in the model's main runs, so any that stays shuts the face, and limits the growth by assumption. A lack of deposition by the precursor alone, or a window's upper end, is therefore no sign that it's stable. In the other limit, if its carbon can also become graphite with no barrier, which may be too easy, the precursor alone still stops up to 650 °C in rev-vdW-DF2. Other residues, or fragments that don't reach bare C, can still shut the face, so that is no sign of stability either.", "rev-vdW-DF2": 0.0, "r²SCAN+rVV10": 0.0, "optB88-vdW": 0.0, "RPBE": 0.0}], "agreement": {"margin": 25.0, "all methods but RPBE": {"on_each_member's_sign": {"agree": 0, "disagree": 0, "too_close_to_tell": 10}, "on_each_pair's_order": {"agree": 0, "disagree": 0, "too_close_to_tell": 45}}, "all methods": {"on_each_member's_sign": {"agree": 0, "disagree": 0, "too_close_to_tell": 10}, "on_each_pair's_order": {"agree": 0, "disagree": 0, "too_close_to_tell": 45}}, "r²SCAN+rVV10 against rev-vdW-DF2": {"on_each_member's_sign": {"agree": 0, "disagree": 0, "too_close_to_tell": 10}, "on_each_pair's_order": {"agree": 0, "disagree": 0, "too_close_to_tell": 45}, "mean_difference": 0.0, "mean_absolute_difference_as_percent_of_the_mean_size": null, "mean_absolute_difference_in_changes_between_members_as_percent_of_their_mean_size": null}, "optB88-vdW against rev-vdW-DF2": {"on_each_member's_sign": {"agree": 0, "disagree": 0, "too_close_to_tell": 10}, "on_each_pair's_order": {"agree": 0, "disagree": 0, "too_close_to_tell": 45}, "mean_difference": 0.0, "mean_absolute_difference_as_percent_of_the_mean_size": null, "mean_absolute_difference_in_changes_between_members_as_percent_of_their_mean_size": null}, "RPBE against rev-vdW-DF2": {"on_each_member's_sign": {"agree": 0, "disagree": 0, "too_close_to_tell": 10}, "on_each_pair's_order": {"agree": 0, "disagree": 0, "too_close_to_tell": 45}, "mean_difference": 0.0, "mean_absolute_difference_as_percent_of_the_mean_size": null, "mean_absolute_difference_in_changes_between_members_as_percent_of_their_mean_size": null}}}]}